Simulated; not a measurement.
{"formula": "La3Pd2CuAl3", "space_group": "P-62m", "property": "plasma frequency and Fermi velocity", "method": {"name": "r²SCAN", "program": "The DFT code and BoltzTraP2 26.3.1", "known_error": "In our tests on 28 metals, its plasma frequencies missed the measured ones by 13% in the median and were mostly too high, most of all in the magnets Fe and FeSn, at 1.7 and 2.6 times the measured."}, "notes": ["BoltzTraP2 interpolated the bands from 252 irreducible k-points. The sums over the Fermi surface are at 300 K, without spin–orbit coupling. The plasma frequency is Drude's, unscreened. All electrons are taken to have one mean free path λ, which isn't calculated. Correlations that make electrons heavier are left out."], "structure": {"cell": {"a": 7.361, "c": 4.187}, "sites": [["La", "3f", 0.4181, 0, 0], ["Pd", "2d", "1/3", "2/3", 0.5], ["Cu", "1a", 0, 0, 0], ["Al", "3g", 0.7793, 0, 0.5]], "relaxed_in": "r²SCAN", "starting_structure": "a guess, made by putting other elements into another crystal's structure, and relaxing or resizing it with learned potentials"}, "values": {"plasma_frequency_eV": 3.23, "rms_fermi_velocity_1e5_m_per_s": 4.02, "resistivity_times_mean_free_path_1e-16_ohm_m2": 19.9, "lowest_plasma_frequency_eV": 2.7, "highest_plasma_frequency_eV": 4.09, "resistivity_times_mean_free_path_along_best_axis_1e-16_ohm_m2": 12.9, "resistivity_times_mean_free_path_along_worst_axis_1e-16_ohm_m2": 27.3}, "ground_state": {"method": "r²SCAN", "program": "dft", "energy_above_hull_meV_per_atom": 0, "magnetic_order": "none"}, "notes_on_the_results": {"notes": ["The plasma frequency is 2.70 eV in the ab plane and 4.09 along c, with a root mean square of 3.23. On their own k-mesh, these sums have 0.54 states per eV and atom at the Fermi level.", "The resistivity times λ is 27.3 × 10⁻¹⁶ Ω m² in the ab plane and 12.9 along c, with a harmonic mean of 19.9."]}, "run_times": {"this_property": ["r²SCAN single point with band energies, 2 runs (9 atoms, 270 k-points): 26 s (bands at 48 k-points) and 41 s (bands at 108 k-points) on 4 vCPUs (AMD EPYC).", "r²SCAN single point with band energies, 3 runs (9 atoms, 270 k-points): from 17 s (bands at 252 k-points) to 24 s (bands at 320 k-points) on 16 vCPUs (AMD EPYC), summing to 60 s.", "BoltzTraP2, band interpolation and Boltzmann transport, 3 runs (9 atoms, 5 bands): from 3 s (48 irreducible k-points) to 3 s (252 irreducible k-points) on 4 vCPUs (AMD EPYC), summing to 9 s.", "Together these used 21 vCPU-minutes."]}}